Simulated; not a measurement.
{"property": "segregation of a dopant, solute or vacancy to a planar fault", "host": "W", "host_structure": "bcc", "fault": "coherent twin boundary on (1 1 2)", "guest": "Ru on a site of W", "series": ["Guests on sites of W at the coherent twin boundary on (1 1 2) in bcc W"], "definition": "A segregation energy is that of the cell with the guest at a site, less that with it at the reference, 9.1 Å from the fault's middle. A negative one means that the fault binds the guest. The crystal is mirrored across the boundary.", "method": "r²SCAN, with plane waves and PAW, in a fixed periodic cell of 168 sites, in which the faults lie 18 Å apart and the guest 9.0 Å from its images. The learned potential PET-MAD, which knows no charge, relaxed 15 starts, with the guest or its neighbours pushed off each site. r²SCAN relaxed every atom, from each ideal site, keeping each start's symmetry, with each grain's centre held sideways, and also the joint centre of the two twin planes. The plane waves faded out smoothly about a cutoff of 450 eV, with Gaussian smearing of 0.2 eV, and energies are taken to zero width. It was relaxed on 4×4×1 k-points, and its energy is on 7×7×2. The DFT code's search for lower electronic states ran on each final structure, on the coarser mesh, and included magnetic ones. PBEsol and RPBE repeated the main sites as single points on r²SCAN's structures, at 360 and 360 eV. The structures were scaled by 0.995 for PBEsol and 1.009 for RPBE, which brings the pure host to that functional's own volume. There is no spin–orbit coupling, and no vibration or temperature. Neighbours are listed out to 3.35 Å, or to 1.22 times the nearest one's distance if that is more.", "known_errors": "These segregation energies haven't been checked against measurements. Wider or longer cells, or denser k-meshes, moved the energies of ten substitutional solutes in nonmagnetic elemental metals by 0.005 eV (5%) on average, and at most by 0.02. Larger cells weren't tried in compounds. A search with three times the starts and no symmetry changed one of 13 cases drawn at random, none of them an interstitial, by over 0.01 eV. That was Ni in TiN, by 0.06, which can leave its site in several directions. A metal's expansion is an estimate, corrected by the finer mesh's stress and a guessed stiffness, and can differ by 0.05 Å from its relaxed structure's.", "segregation_energy_on_the_site_nearest_the_fault's_middle_eV": {"r2SCAN": -0.496, "PBEsol": -0.457, "RPBE": -0.452}, "agreement": "The methods agree on the sign. They span 0.044, or 9% of their mean size.", "lowest_site_near_the_fault": {"height_ang": -1.37, "segregation_energy_eV": {"r2SCAN": -0.607, "PBEsol": -0.576, "RPBE": -0.562}}, "sites": [{"height_ang": 0.0, "segregation_energy_eV": {"r2SCAN": -0.496, "PBEsol": -0.457, "RPBE": -0.452}, "r2SCAN": {"without_the_guest": {"neighbours_ang": "2 W at 2.744, 6 W at 2.787, 4 W at 3.190, 2 W at 3.215", "bader_charge_e": 0.02}, "neighbours_ang": "1 W at 2.732, 2 W at 2.751, 4 W at 2.783, 1 W at 2.793, 4 W at 3.161, 2 W at 3.223", "move_off_the_site_ang": 0.03, "bader_charge_e": -0.72, "segregation_on_the_coarser_mesh_eV": -0.5}}, {"height_ang": -1.37, "segregation_energy_eV": {"r2SCAN": -0.607, "PBEsol": -0.576, "RPBE": -0.562}, "r2SCAN": {"without_the_guest": {"neighbours_ang": "1 W at 2.721, 2 W at 2.729, 3 W at 2.743, 2 W at 2.788, 1 W at 3.154, 2 W at 3.161, 2 W at 3.190", "bader_charge_e": -0.02}, "neighbours_ang": "3 W at 2.691, 1 W at 2.710, 1 W at 2.719, 1 W at 2.794, 2 W at 2.843, 1 W at 3.062, 2 W at 3.139, 2 W at 3.154", "move_off_the_site_ang": 0.08, "bader_charge_e": -0.76, "segregation_on_the_coarser_mesh_eV": -0.616}}, {"height_ang": -2.63, "segregation_energy_eV": {"r2SCAN": -0.22}, "r2SCAN": {"without_the_guest": {"neighbours_ang": "2 W at 2.729, 3 W at 2.743, 2 W at 2.752, 1 W at 2.785, 4 W at 3.163, 1 W at 3.172, 1 W at 3.215", "bader_charge_e": 0.0}, "neighbours_ang": "3 W at 2.732, 3 W at 2.762, 2 W at 2.776, 2 W at 3.118, 1 W at 3.144, 2 W at 3.156, 1 W at 3.198", "move_off_the_site_ang": 0.03, "bader_charge_e": -0.74, "segregation_on_the_coarser_mesh_eV": -0.229}}, {"height_ang": -7.81, "segregation_energy_eV": {"r2SCAN": 0.004}, "r2SCAN": {"without_the_guest": {"neighbours_ang": "7 W at 2.745, 1 W at 2.749, 6 W at 3.170", "bader_charge_e": 0.0}, "neighbours_ang": "7 W at 2.753, 1 W at 2.757, 6 W at 3.144", "move_off_the_site_ang": 0.0, "bader_charge_e": -0.75, "segregation_on_the_coarser_mesh_eV": 0.004}}, {"height_ang": -9.11, "role": "the reference", "stands_at_eV": 0.0, "r2SCAN": {"without_the_guest": {"neighbours_ang": "8 W at 2.745, 6 W at 3.169", "bader_charge_e": 0.0}, "neighbours_ang": "8 W at 2.754, 6 W at 3.143", "move_off_the_site_ang": 0.0, "bader_charge_e": -0.75}}], "relaxation_volume_at_the_reference_from_the_cell's_pressure_r2SCAN_ang3": -1.9, "clean_fault_r2SCAN": {"energy_mJ_per_m2": 827, "expansion_along_the_normal_ang": 0.09, "volume_for_each_site_ang3": 16.0}, "perfect_crystal_r2SCAN": {"space_group": "Im-3m (229)", "unstrained_cell_to_which_the_indices_refer": {"a_ang": 3.169, "b_ang": 3.169, "c_ang": 3.169, "alpha": 90.0, "beta": 90.0, "gamma": 90.0}, "bulk_modulus_at_fixed_shape_and_sites_GPa": 319}, "structures_r2SCAN": {"about": "The atoms are those nearest the guest, in Å from it, with z along the fault's normal.", "cell_ang": [[0.0, -8.963, 0.0], [8.233, 4.482, 0.0], [0.0, 0.0, 36.425]], "at_a_height_of_0.0_ang": ["Ru 0.000 0.000 0.000", "W -2.732 0.000 0.000", "W -0.857 0.000 -2.614", "W -0.857 0.000 2.614", "W 0.965 -2.230 -1.356", "W 0.965 -2.230 1.356", "W 0.965 2.230 -1.356", "W 0.965 2.230 1.356", "W 2.793 0.000 0.000", "W -1.772 2.238 -1.358", "W -1.772 2.238 1.358", "W -1.772 -2.238 -1.358", "W -1.772 -2.238 1.358", "W 1.874 0.000 -2.622", "W 1.874 0.000 2.622", "W -3.607 0.000 -2.623", "W -3.607 0.000 2.623", "W 0.046 4.482 0.000", "W 0.056 -2.237 -3.923", "W 0.056 -2.237 3.923", "W 0.056 2.237 -3.923", "W 0.056 2.237 3.923", "W 3.709 -2.238 -1.370", "W 3.709 -2.238 1.370", "W 3.709 2.238 -1.370", "W 3.709 2.238 1.370"], "at_the_reference": ["Ru 0.000 0.000 0.000", "W -0.919 0.000 -2.595", "W 0.919 0.000 2.595", "W -0.918 2.250 1.296", "W 0.918 2.250 -1.296", "W -0.918 -2.250 1.296", "W 0.918 -2.250 -1.296", "W 2.755 0.000 0.000", "W -2.755 0.000 0.000", "W -1.813 0.000 2.566", "W 1.813 0.000 -2.566", "W -1.816 2.224 -1.282", "W 1.816 2.224 1.282", "W -1.816 -2.224 -1.282", "W 1.816 -2.224 1.282", "W -3.654 -2.238 1.291", "W 3.654 2.238 -1.291", "W -3.654 2.238 1.291", "W 3.654 -2.238 -1.291", "W 0.007 2.238 3.876", "W -0.007 2.238 -3.876", "W 0.007 -2.238 3.876", "W -0.007 -2.238 -3.876", "W 3.657 0.000 2.583", "W -3.657 0.000 -2.583", "W 0.000 -4.482 0.000"]}, "run_times": ["r²SCAN relaxation of the perfect crystal, in the DFT code (1 atoms): 11 s on 8 vCPUs (AMD EPYC).", "a search of a boundary's structures on the learned potential PET-MAD (28 atoms): 39 s on 16 vCPUs (Intel Xeon).", "r²SCAN relaxation of a fault, with single points of it and of the perfect crystal, in the DFT code (28 atoms): 978 s on 16 vCPUs (AMD EPYC).", "a search of a guest's sites and forms on the learned potential PET-MAD (168 atoms): 35 s on 16 vCPUs (Intel Xeon).", "r²SCAN runs of the wide cell without a guest, in the DFT code, 2 runs (168 atoms): 333 to 742 s each on 16 vCPUs (AMD EPYC, AMD EPYC 9755).", "r²SCAN relaxation and single point of a guest at one site, in the DFT code, 5 runs (168 atoms): 3,023 to 4,495 s each on 32 vCPUs (AMD EPYC 9755).", "PBEsol search for the perfect crystal's volume, in the DFT code (1 atoms): 5 s on 8 vCPUs (AMD EPYC).", "PBEsol single points on r²SCAN's structures, in the DFT code, 3 runs (168 atoms): 1,698 to 1,930 s each on 16 vCPUs (AMD EPYC, Intel Xeon).", "RPBE search for the perfect crystal's volume, in the DFT code (1 atoms): 5 s on 8 vCPUs (AMD EPYC).", "RPBE single points on r²SCAN's structures, in the DFT code, 3 runs (168 atoms): 1,329 to 2,646 s each on 16 vCPUs (AMD EPYC, Intel Xeon)."]}